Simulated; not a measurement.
{"series": "Reactions with TiCl4 in the gas: exchange of ligands, by its Ti–Cl, at a precursor's CH2CHCH2", "what_changes": "the precursor, which may be a fragment of one or the product of its earlier exchanges, and may never have been made", "about": "These values are gathered from the members' own records, and the series may have further members that aren't given here. A pair of members is compared in the methods that have both. The methods disagree on it if two put it in opposite orders, each by more than any stated margin, and it's otherwise too close to tell if one is within that margin. Signs are counted likewise. A percentage is null where the mean size is within the margin. Agreement between methods doesn't show that they're right.", "quantities": [{"quantity": "the reaction's enthalpy at 298 K, in kJ/mol", "methods_and_checks": ["Single points in def2-TZVPD in PySCF, on ωB97X-D3(BJ) structures (or in a few cases ωB97X-V's) that the learned potential OrbMol-v2 proposed, with harmonic thermal terms. Each is one reaction of free molecules in the gas, which was listed by rule, and the pair may react faster in another way. Against measurements on small molecules, ωB97M-V missed three of our five marks. Its reaction enthalpies are off by 7 kJ/mol on average (8%) in 27 cases with no transition metal, which passed, and by 20 (24%) in 14 with one, which missed. Its 16 rates of abstraction are off threefold on average, which passed. Its 12 other rates are off twentyfold, and their changes between like cases by 106%, which missed. The worst are its only two of transition metals: Ti(NMe2)4 with NH3 is ten million times too slow, for no known reason, and Fe(CO)4 with H2, which changes spin, 20,000 times too fast. Its 20 activation energies are off by 7 kJ/mol (42%), which missed. In that order CCSD(T), which lacks that Ti case, is off by 6%, 16%, elevenfold, eightfold and 21%. Four more cases have no calculated rate. Nearly all the rates are of silanes and germanes, and none is of Mo, W, Ru, Rh or Ir, nor of an exchange between centres, a silylation, an addition to an oxo or a transfer of O."], "members": [{"member": "Co(CH2CHCH2)(CO)3 + TiCl4 → CoCl(CO)3 + Ti(CH2CHCH2)Cl3 (CoCl(CO)3 as a triplet)", "note": "Its own record has doubts.", "ωB97M-V": 37.0, "PW6B95-D3(BJ)": 47.1, "PBE0-D3(BJ)": 59.2, "r²SCAN-D4": 125.9}, {"member": "Mo(CH2CHCH2)Cp(CO)2 + TiCl4 → MoCpCl(CO)2 + Ti(CH2CHCH2)Cl3 (Cp is cyclopentadienyl, C5H5)", "ωB97M-V": 134.5, "PW6B95-D3(BJ)": 141.8, "PBE0-D3(BJ)": 149.1, "r²SCAN-D4": 149.6}, {"member": "Ni(CH2CHCH2)Cp + TiCl4 → NiCpCl + Ti(CH2CHCH2)Cl3 (Cp is cyclopentadienyl, C5H5) (NiCpCl as a triplet)", "note": "Its own record has doubts.", "ωB97M-V": 44.8, "PW6B95-D3(BJ)": 46.2, "PBE0-D3(BJ)": 47.4, "r²SCAN-D4": 96.0}, {"member": "Rh(CH2CHCH2)3 + TiCl4 → Rh(CH2CHCH2)2Cl + Ti(CH2CHCH2)Cl3", "note": "Its own record has doubts.", "ωB97M-V": 77.2, "PW6B95-D3(BJ)": 76.4, "PBE0-D3(BJ)": 81.8, "r²SCAN-D4": 92.2}], "agreement": {"margin": 4.0, "all methods": {"on_each_member's_sign": {"agree": 4, "disagree": 0}, "on_each_pair's_order": {"agree": 3, "disagree": 2, "too_close_to_tell": 1}}, "PW6B95-D3(BJ) against ωB97M-V": {"on_each_member's_sign": {"agree": 4, "disagree": 0}, "on_each_pair's_order": {"agree": 5, "disagree": 0, "too_close_to_tell": 1}, "mean_difference": 4.5, "mean_absolute_difference_as_percent_of_the_mean_size": 6.7, "mean_absolute_difference_in_changes_between_members_as_percent_of_their_mean_size": 11.9}, "PBE0-D3(BJ) against ωB97M-V": {"on_each_member's_sign": {"agree": 4, "disagree": 0}, "on_each_pair's_order": {"agree": 5, "disagree": 1}, "mean_difference": 11.0, "mean_absolute_difference_as_percent_of_the_mean_size": 15.0, "mean_absolute_difference_in_changes_between_members_as_percent_of_their_mean_size": 21.2}, "r²SCAN-D4 against ωB97M-V": {"on_each_member's_sign": {"agree": 4, "disagree": 0}, "on_each_pair's_order": {"agree": 3, "disagree": 2, "too_close_to_tell": 1}, "mean_difference": 42.5, "mean_absolute_difference_as_percent_of_the_mean_size": 58.0, "mean_absolute_difference_in_changes_between_members_as_percent_of_their_mean_size": 79.3}}}, {"quantity": "the enthalpy of the fastest path's highest saddle over the free reactants at 298 K, in kJ/mol", "methods_and_checks": ["Single points in def2-TZVPD in PySCF, on ωB97X-D3(BJ) structures (or in a few cases ωB97X-V's) that the learned potential OrbMol-v2 proposed, with harmonic thermal terms. Each is one reaction of free molecules in the gas, which was listed by rule, and the pair may react faster in another way. Against measurements on small molecules, ωB97M-V missed three of our five marks. Its reaction enthalpies are off by 7 kJ/mol on average (8%) in 27 cases with no transition metal, which passed, and by 20 (24%) in 14 with one, which missed. Its 16 rates of abstraction are off threefold on average, which passed. Its 12 other rates are off twentyfold, and their changes between like cases by 106%, which missed. The worst are its only two of transition metals: Ti(NMe2)4 with NH3 is ten million times too slow, for no known reason, and Fe(CO)4 with H2, which changes spin, 20,000 times too fast. Its 20 activation energies are off by 7 kJ/mol (42%), which missed. In that order CCSD(T), which lacks that Ti case, is off by 6%, 16%, elevenfold, eightfold and 21%. Four more cases have no calculated rate. Nearly all the rates are of silanes and germanes, and none is of Mo, W, Ru, Rh or Ir, nor of an exchange between centres, a silylation, an addition to an oxo or a transfer of O."], "members": [{"member": "Co(CH2CHCH2)(CO)3 + TiCl4 → CoCl(CO)3 + Ti(CH2CHCH2)Cl3 (CoCl(CO)3 as a triplet)", "note": "Its own record has doubts.", "ωB97M-V": 86.3, "PW6B95-D3(BJ)": 82.7, "PBE0-D3(BJ)": 88.9, "r²SCAN-D4": 138.9}, {"member": "Mo(CH2CHCH2)Cp(CO)2 + TiCl4 → MoCpCl(CO)2 + Ti(CH2CHCH2)Cl3 (Cp is cyclopentadienyl, C5H5)", "ωB97M-V": 130.8, "PW6B95-D3(BJ)": 136.4, "PBE0-D3(BJ)": 150.9, "r²SCAN-D4": 159.3}, {"member": "Rh(CH2CHCH2)3 + TiCl4 → Rh(CH2CHCH2)2Cl + Ti(CH2CHCH2)Cl3", "note": "Its own record has doubts.", "ωB97M-V": 52.4, "PW6B95-D3(BJ)": 50.6, "PBE0-D3(BJ)": 54.2, "r²SCAN-D4": 63.3}], "agreement": {"margin": 4.0, "all methods": {"on_each_member's_sign": {"agree": 3, "disagree": 0}, "on_each_pair's_order": {"agree": 3, "disagree": 0}}, "PW6B95-D3(BJ) against ωB97M-V": {"on_each_member's_sign": {"agree": 3, "disagree": 0}, "on_each_pair's_order": {"agree": 3, "disagree": 0}, "mean_difference": 0.0667, "mean_absolute_difference_as_percent_of_the_mean_size": 4.1, "mean_absolute_difference_in_changes_between_members_as_percent_of_their_mean_size": 11.7}, "PBE0-D3(BJ) against ωB97M-V": {"on_each_member's_sign": {"agree": 3, "disagree": 0}, "on_each_pair's_order": {"agree": 3, "disagree": 0}, "mean_difference": 8.17, "mean_absolute_difference_as_percent_of_the_mean_size": 9.1, "mean_absolute_difference_in_changes_between_members_as_percent_of_their_mean_size": 23.3}, "r²SCAN-D4 against ωB97M-V": {"on_each_member's_sign": {"agree": 3, "disagree": 0}, "on_each_pair's_order": {"agree": 3, "disagree": 0}, "mean_difference": 30.7, "mean_absolute_difference_as_percent_of_the_mean_size": 34.1, "mean_absolute_difference_in_changes_between_members_as_percent_of_their_mean_size": 53.2}}}]}